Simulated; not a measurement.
{"series": "Adsorption of the chlorosilanes on 4H-SiC(000-1), with one H on each top C atom", "what_changes": "the number of Cl", "about": "These values are gathered from the members' own records, and the series may have further members that aren't given here. A pair of members is compared in the methods that have both. The methods disagree on it if two put it in opposite orders, each by more than any stated margin, and it's otherwise too close to tell if one is within that margin. Signs are counted likewise. A percentage is null where the mean size is within the margin. Agreement between methods doesn't show that they're right.", "quantities": [{"quantity": "adsorption energy, in eV", "methods_and_checks": ["Plane-wave PAW DFT, with one adsorbate in a periodic slab's cell. A learned potential proposed the poses, r²SCAN+rVV10 relaxed the best, and the other functionals took its lowest structure, which they relaxed again on metals and left as it was elsewhere, so another form may be lower in them. Each value is for the lowest structure found in which the adsorbate stays whole, counted from the clean slab and the free adsorbate, and is negative for binding. A member that reacted in every start, or in effect in its lowest structure, is missing. Reactions weren't searched for and no barrier was calculated, so a member with no remark on a lower product may be only metastable too. Members can also differ in their cell, as each one's coverage shows, and unlike surfaces in their slab's thickness and in how fully they're ended."], "members": [{"member": "SiH4", "note": "1.0 per nm²; no bond to the surface; its class is unchecked against measurements", "r²SCAN+rVV10": -0.16, "rev-vdW-DF2": -0.17, "RPBE-D3": -0.2, "HSE06-D3": -0.25, "ωB97M-V": -0.21}, {"member": "SiH2Cl2", "note": "1.0 per nm²; no bond to the surface; its class is unchecked against measurements", "r²SCAN+rVV10": -0.29, "rev-vdW-DF2": -0.28, "RPBE-D3": -0.34, "HSE06-D3": -0.43, "ωB97M-V": -0.36}, {"member": "SiCl4", "note": "1.0 per nm²; no bond to the surface; its class is unchecked against measurements", "r²SCAN+rVV10": -0.34, "rev-vdW-DF2": -0.33, "RPBE-D3": -0.4, "HSE06-D3": -0.51, "ωB97M-V": -0.42}], "agreement": {"margin": 0.05, "all methods": {"on_each_member's_sign": {"agree": 3, "disagree": 0}, "on_each_pair's_order": {"agree": 2, "disagree": 0, "too_close_to_tell": 1}}, "rev-vdW-DF2 against r²SCAN+rVV10": {"on_each_member's_sign": {"agree": 3, "disagree": 0}, "on_each_pair's_order": {"agree": 2, "disagree": 0, "too_close_to_tell": 1}, "mean_difference": 0.00333, "mean_absolute_difference_as_percent_of_the_mean_size": 3.8, "mean_absolute_difference_in_changes_between_members_as_percent_of_their_mean_size": 11.1}, "RPBE-D3 against r²SCAN+rVV10": {"on_each_member's_sign": {"agree": 3, "disagree": 0}, "on_each_pair's_order": {"agree": 2, "disagree": 0, "too_close_to_tell": 1}, "mean_difference": -0.05, "mean_absolute_difference_as_percent_of_the_mean_size": 19.0, "mean_absolute_difference_in_changes_between_members_as_percent_of_their_mean_size": 11.1}, "HSE06-D3 against r²SCAN+rVV10": {"on_each_member's_sign": {"agree": 3, "disagree": 0}, "on_each_pair's_order": {"agree": 2, "disagree": 0, "too_close_to_tell": 1}, "mean_difference": -0.133, "mean_absolute_difference_as_percent_of_the_mean_size": 50.6, "mean_absolute_difference_in_changes_between_members_as_percent_of_their_mean_size": 44.4}, "ωB97M-V against r²SCAN+rVV10": {"on_each_member's_sign": {"agree": 3, "disagree": 0}, "on_each_pair's_order": {"agree": 2, "disagree": 0, "too_close_to_tell": 1}, "mean_difference": -0.0667, "mean_absolute_difference_as_percent_of_the_mean_size": 25.3, "mean_absolute_difference_in_changes_between_members_as_percent_of_their_mean_size": 16.7}}}]}